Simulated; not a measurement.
{"material": "R-3 BaSnF₆(10-10) on P2₁ HfZrO₄(001) [ferroelectric hafnia (100)]", "family": "junctions of semiconductors and insulators", "design": {"substrate": "HfZrO4 P2_1", "film": "BaSnF6", "fit": 1}, "method": "One abrupt interface between two stoichiometric slabs in vacuum, at 0 K, with the film strained to the substrate. Indices are on the axes of each space group's standard setting. Each crystal was relaxed beforehand in r²SCAN+rVV10 in VASP. The learned potential PET-MAD ranked its faces and endings, and with D3 chose the arrangement, and but for magnetic metals and some other magnets set the film's thinning and inner displacements and each slab's far face, which DFT holds as they are. r²SCAN+rVV10 in our DFT code (PAW, 480 eV, dipole correction) relaxed up to 6 Å on each side of the interface, and the same atoms of each slab alone, for up to three pairs of endings. The values are those of the pair with the highest work of separation less the cost of its two cuts, which is the potential's less what the bare slabs gain in DFT. Band edges are those of the unstrained bulk crystals in HSE06, plus any spin–orbit shift from r²SCAN in VASP, lined up by the atoms' potentials in each slab's middle, and followed to the interface along any field there.", "check_against_measurements": {"summary": "The valence offsets were compared with published measurements on 103 pairs, whatever face was measured, and the conduction offsets on 40, many of them derived from measured gaps. They were 0.91 and 0.93 eV off (root mean square). Half of the valence offsets were within 0.38 eV, but 19 missed by over 1 eV, and the worst by 3.9 eV. Sorted afterwards, those with a face that is said to be made neutral by a partly filled plane, or with a warning of a field, did no better than predicting no change, and those with a gap of over 6 eV were about 1.2 eV off. The work and the dipole are unchecked. About a fifth of the library was added after this comparison: most of its magnets, ordered alloys and semimetals, every crystal of over 24 atoms, and those with Pr, Nd or a noble gas.", "properties": {"valence offset": {"bar": "missed, with a mean error in a change of 0.92 eV, against a bar of 0.35 and 1.76 for predicting no change", "least_change_taken_as_resolved": "0.95 eV"}, "conduction offset": {"bar": "missed, with a mean error in a change of 0.70 eV, against a bar of 0.35 and 1.42 for predicting no change", "least_change_taken_as_resolved": "0.95 eV"}}}, "warnings": ["Under this face, HfZrO₄'s ordered cell has planes with unlike shares of Hf and Zr, where a random alloy's are alike. So its bare levels and the values belong to this ordering and ending, and needn't be the alloy's.", "HfZrO₄ is a small ordered cell, which stands for a crystal whose mixed atoms are usually disordered. Its gap and band edges may differ from a random one's by a few tenths of an eV.", "Nothing tests how far the two crystals would react in time, or whether this interface could be grown. Other faces, endings or oxygen contents can give very different values."], "caution": "Some of these results are doubtful; see the notes after them.", "substrate": {"formula": "HfZrO4", "space_group": "P2_1", "lattice_lengths_A": [5.039, 5.06, 5.247], "face": "(001)", "cells_in_the_ending": 1, "outer_planes_before_relaxing": "O, O at 0.5 Å, Hf at 1.0 Å, Hf at 1.4 Å (the cut goes through a plane of O₂, and leaves it partly filled, with O)", "on_the_relaxed_bare_face": "each element's outermost atom lies at a depth of 0.0 Å for O, 0.9 Å for Hf and 3.5 Å for Zr", "hse06_gap_eV": 5.72, "r2scan_rvv10_gap_without_spin_orbit_coupling_eV": 4.6, "spin_orbit_coupling_included": true, "bare_ionisation_energy_eV": 8.75, "bare_electron_affinity_eV": 3.03}, "film": {"formula": "BaSnF6", "space_group": "R-3", "lattice_lengths_A": [7.32, 7.32, 7.318], "face": "(10-10)", "cells_in_the_ending": 1, "outer_planes_before_relaxing": "F, F at 0.4 Å, F at 1.1 Å, BaSn at 1.5 Å (the cut goes through a plane of F₂, and leaves it partly filled, with F)", "on_the_relaxed_bare_face": "each element's outermost atom lies at a depth of 0.0 Å for F, 1.4 Å for Sn and 1.6 Å for Ba", "note": "The lattice lengths are the unstrained crystal's, and the bare levels the strained film's.", "hse06_gap_eV": 7.75, "r2scan_rvv10_gap_without_spin_orbit_coupling_eV": 6.27, "spin_orbit_coupling_included": true, "bare_ionisation_energy_eV": 11.22, "bare_electron_affinity_eV": 3.47}, "fit": "1 cell of BaSnF₆(10-10) on 2 of HfZrO₄(001), with [1-210] along [110], in 51.0 Å² and 168 atoms; the film is strained by −2.2% and −2.6% in the plane and +1.9% along its normal", "values": {"valence_offset_eV": -3.32, "conduction_offset_eV": -1.29, "work_of_separation_J_per_m2": 1.34, "shortest_distance_across_A": 1.99, "interface_dipole_eV": -0.84, "alignment": "staggered (type II), with the lower conduction edge in BaSnF₆ and the higher valence edge in HfZrO₄"}, "standard_errors": {}, "definitions": {"valence_offset_eV": "The film's valence edge less the substrate's.", "conduction_offset_eV": "The film's conduction edge less the substrate's.", "work_of_separation_J_per_m2": "The energy to part the interface into two relaxed slabs, with the film still strained.", "shortest_distance_across_A": "The shortest distance between an atom of the substrate and one of the film.", "interface_dipole_eV": "How far joining raises the film's levels against the substrate's, from where a common vacuum level puts them."}, "search": ["the learned potential PET-MAD, with D3's dispersion, relaxed 64 placings of 2 pairs of endings, and has a work of separation of 1.36 J/m² for this one", "HfZrO₄ ends, before relaxing and in one cell of its face, in O, O at 0.5 Å, Hf at 1.0 Å, Hf at 1.4 Å (the cut goes through a plane of O₂, and leaves it partly filled, with O)", "BaSnF₆ ends, before relaxing and in one cell of its face, in F, F at 0.4 Å, F at 1.1 Å, BaSn at 1.5 Å (the cut goes through a plane of F₂, and leaves it partly filled, with F)", "HfZrO₄'s indices are on its ordered cell's axes, and its (001) is the (100) face of its parent ferroelectric hafnia"], "other_endings": ["in the same DFT with HfZrO₄ ending in O, O at 0.5 Å, Zr at 1.1 Å, Zr at 1.4 Å (the cut goes through a plane of O₂, and leaves it partly filled, with O), which ranks 0.06 J/m² behind: valence offset −3.36 eV, conduction offset −1.33 eV, dipole −0.72 eV and work of separation 1.27 J/m², with a bare ionisation energy of 8.58 eV for HfZrO₄ and Sn–O nearest across (its joined cell's furthest atom, of F, moved 2.58 Å; less sure, for a rearranged joined cell and the start of a reaction or of mixing)"], "bonding": "shortest distance across 1.99 Å (Sn–O, the film's atom first); contacts within 1.17 times their covalent radii and 0.7 Å of both atoms' shortest: Sn–O 3.9 per nm² at 1.99–2.07 Å, F–Hf 9.8 per nm² at 2.12–2.31 Å, Ba–O 2.0 per nm² at 2.58 Å", "structure": {"cell_A": [[5.039, 5.06, 0.0], [-5.039, 5.06, 0.0], [0.0, 0.0, 56.0]], "symbols": "O O Zr Zr O O O O Hf Hf O O O O Zr Zr O O O O Hf Hf O O O O Zr Zr O O O O Hf Hf O O O O Zr Zr O O O O Hf Hf O O O O Zr Zr O O O O Hf Hf O O O O Zr Zr O O O O Hf Hf O O O O Zr Zr O O O O Hf Hf O O O O Zr Zr O O O O Hf Hf O O F F F Ba Sn F F F F F F Ba Sn F F F F F F Ba Sn F F F F F F Ba Sn F F F F F F Ba Sn F F F F F F Ba Sn F F F F F F Ba Sn F F F F F F Ba Sn F F F F F F Ba Sn F F F", "substrate_atoms": 96, "positions_from_the_learned_potential_A": [[-0.03, 1.25, 7.36], [2.55, 3.94, 7.53], [-1.22, 7.59, 8.32], [1.22, 5.11, 8.47], [-2.75, 6.67, 9.17], [-0.08, 8.85, 9.44], [-0.12, 6.33, 9.96], [2.31, 4.19, 10.29], [1.2, 2.53, 10.89], [3.86, 5.08, 11.21], [-2.21, 6.81, 11.79], [0.19, 3.79, 12.2], [0.18, 1.27, 12.51], [2.89, 4.36, 13.0], [-1.18, 7.57, 13.53], [1.18, 5.04, 13.86], [-2.9, 6.89, 14.39], [-0.2, 8.84, 14.93], [-0.21, 6.31, 15.1], [2.17, 4.34, 15.63], [1.16, 2.52, 16.15], [3.87, 5.05, 16.49], [-2.18, 6.87, 17.01], [0.2, 3.78, 17.53], [0.19, 1.25, 17.7], [2.9, 4.36, 18.25], [-1.18, 7.57, 18.78], [1.18, 5.04, 19.11], [-2.9, 6.89, 19.64], [-0.2, 8.84, 20.18], [-0.21, 6.31, 20.35], [2.17, 4.34, 20.88], [1.16, 2.52, 21.4], [3.87, 5.05, 21.73], [-2.18, 6.87, 22.25], [0.19, 3.78, 22.75], [0.2, 1.24, 22.95], [2.88, 4.35, 23.49], [-1.18, 7.59, 24.07], [1.19, 5.06, 24.39], [-2.86, 6.82, 24.91], [-0.1, 8.85, 25.35], [-0.17, 6.3, 25.73], [2.24, 4.27, 26.13], [1.1, 2.56, 26.66], [3.88, 5.15, 26.94], [-2.23, 6.93, 27.53], [0.09, 3.75, 27.88], [-0.03, 6.31, 7.36], [-2.49, 3.94, 7.53], [-1.22, 2.53, 8.32], [-3.82, 5.11, 8.47], [2.29, 6.67, 9.17], [-0.08, 3.79, 9.44], [-0.12, 1.27, 9.96], [-2.73, 4.19, 10.29], [1.2, 7.59, 10.89], [-1.18, 5.08, 11.21], [2.83, 6.81, 11.79], [0.19, 8.85, 12.2], [0.18, 6.33, 12.51], [-2.15, 4.36, 13.0], [-1.18, 2.51, 13.53], [-3.86, 5.04, 13.86], [2.14, 6.89, 14.39], [-0.2, 3.78, 14.93], [-0.21, 1.25, 15.1], [-2.87, 4.34, 15.63], [1.16, 7.58, 16.15], [-1.17, 5.05, 16.49], [2.86, 6.87, 17.01], [0.2, 8.84, 17.53], [0.19, 6.31, 17.7], [-2.14, 4.36, 18.25], [-1.18, 2.51, 18.78], [-3.86, 5.04, 19.11], [2.14, 6.89, 19.64], [-0.2, 3.78, 20.18], [-0.21, 1.25, 20.35], [-2.87, 4.34, 20.88], [1.16, 7.58, 21.4], [-1.17, 5.05, 21.73], [2.86, 6.87, 22.25], [0.19, 8.84, 22.75], [0.18, 6.32, 22.99], [-2.17, 4.34, 23.5], [-1.18, 2.52, 24.01], [-3.85, 5.05, 24.34], [2.15, 6.91, 24.92], [-0.18, 3.8, 25.34], [-0.23, 1.27, 25.56], [-2.84, 4.3, 26.32], [1.21, 7.61, 26.74], [-1.15, 5.05, 27.05], [2.7, 6.61, 27.6], [-0.24, 8.66, 27.96], [2.84, 3.25, 48.64], [-0.03, 4.17, 48.3], [1.79, 5.87, 47.56], [-0.8, 6.51, 47.04], [1.62, 3.93, 47.27], [1.46, 1.98, 46.81], [-1.29, 2.46, 46.42], [0.95, 8.33, 46.2], [3.28, 3.9, 46.13], [0.54, 4.43, 45.66], [-2.29, 5.01, 45.44], [0.0, 0.59, 44.96], [-2.5, 3.08, 45.03], [2.29, 6.24, 44.59], [-0.49, 6.78, 44.31], [1.81, 2.34, 43.97], [-0.94, 2.99, 43.81], [-3.66, 3.68, 43.55], [3.57, 4.18, 43.2], [0.86, 4.76, 42.86], [-1.65, 7.31, 42.8], [-1.81, 5.38, 42.43], [0.36, 0.87, 42.16], [2.63, 6.56, 41.81], [-0.04, 7.23, 41.66], [2.22, 2.79, 41.31], [-0.64, 3.34, 41.04], [-3.33, 3.94, 40.66], [-0.81, 1.41, 40.66], [4.07, 4.54, 40.28], [1.2, 5.09, 40.01], [-1.57, 5.71, 39.65], [0.8, 1.32, 39.51], [3.06, 7.01, 39.16], [0.2, 7.56, 38.88], [2.55, 3.1, 38.51], [0.03, 5.63, 38.5], [-0.13, 3.7, 38.12], [-3.0, 4.24, 37.85], [4.31, 4.87, 37.5], [1.64, 5.54, 37.36], [-1.14, 6.17, 37.0], [1.04, 1.65, 36.73], [-1.65, 2.25, 36.35], [-4.17, 4.78, 36.35], [0.71, 7.91, 35.97], [2.88, 3.4, 35.7], [0.11, 4.02, 35.35], [-2.56, 4.7, 35.2], [4.74, 5.32, 34.85], [1.89, 5.88, 34.56], [-0.82, 6.5, 34.25], [1.72, 3.95, 34.22], [1.52, 2.05, 33.71], [-1.33, 2.55, 33.51], [0.93, 8.29, 33.12], [3.25, 3.87, 32.97], [0.47, 4.52, 32.78], [-2.19, 5.06, 32.35], [0.06, 0.53, 31.88], [-2.48, 3.13, 32.01], [2.34, 6.26, 31.67], [-0.42, 6.97, 30.88], [1.93, 2.23, 30.27], [-0.87, 2.85, 30.88], [-3.59, 3.73, 30.52], [3.42, 4.31, 29.96], [0.85, 4.67, 30.22], [-1.38, 7.47, 29.24], [-1.63, 5.24, 29.18], [0.3, 6.34, 28.29], [0.35, 1.12, 28.02]], "relaxed_positions_A": [[-0.03, 1.25, 7.36], [2.55, 3.94, 7.53], [-1.22, 7.59, 8.32], [1.22, 5.11, 8.47], [-2.75, 6.67, 9.17], [-0.08, 8.85, 9.44], [-0.12, 6.33, 9.96], [2.31, 4.19, 10.29], [1.2, 2.53, 10.89], [3.86, 5.08, 11.21], [-2.21, 6.81, 11.79], [0.19, 3.79, 12.2], [0.18, 1.27, 12.51], [2.89, 4.36, 13.0], [-1.18, 7.57, 13.53], [1.18, 5.04, 13.86], [-2.9, 6.89, 14.39], [-0.2, 8.84, 14.93], [-0.21, 6.31, 15.1], [2.17, 4.34, 15.63], [1.16, 2.52, 16.15], [3.87, 5.05, 16.49], [-2.18, 6.87, 17.01], [0.2, 3.78, 17.53], [0.19, 1.25, 17.7], [2.9, 4.36, 18.25], [-1.18, 7.57, 18.78], [1.18, 5.04, 19.11], [-2.9, 6.89, 19.64], [-0.2, 8.84, 20.18], [-0.21, 6.31, 20.35], [2.17, 4.34, 20.88], [1.16, 2.52, 21.4], [3.87, 5.05, 21.73], [-2.18, 6.87, 22.25], [0.2, 3.78, 22.76], [0.2, 1.24, 22.95], [2.89, 4.36, 23.5], [-1.18, 7.59, 24.07], [1.19, 5.06, 24.38], [-2.86, 6.82, 24.91], [-0.1, 8.85, 25.36], [-0.17, 6.3, 25.74], [2.24, 4.25, 26.13], [1.1, 2.55, 26.65], [3.88, 5.14, 26.93], [-2.24, 6.91, 27.54], [0.11, 3.76, 27.89], [-0.03, 6.31, 7.36], [-2.49, 3.94, 7.53], [-1.22, 2.53, 8.32], [-3.82, 5.11, 8.47], [2.29, 6.67, 9.17], [-0.08, 3.79, 9.44], [-0.12, 1.27, 9.96], [-2.73, 4.19, 10.29], [1.2, 7.59, 10.89], [-1.18, 5.08, 11.21], [2.83, 6.81, 11.79], [0.19, 8.85, 12.2], [0.18, 6.33, 12.51], [-2.15, 4.36, 13.0], [-1.18, 2.51, 13.53], [-3.86, 5.04, 13.86], [2.14, 6.89, 14.39], [-0.2, 3.78, 14.93], [-0.21, 1.25, 15.1], [-2.87, 4.34, 15.63], [1.16, 7.58, 16.15], [-1.17, 5.05, 16.49], [2.86, 6.87, 17.01], [0.2, 8.84, 17.53], [0.19, 6.31, 17.7], [-2.14, 4.36, 18.25], [-1.18, 2.51, 18.78], [-3.86, 5.04, 19.11], [2.14, 6.89, 19.64], [-0.2, 3.78, 20.18], [-0.21, 1.25, 20.35], [-2.87, 4.34, 20.88], [1.16, 7.58, 21.4], [-1.17, 5.05, 21.73], [2.86, 6.87, 22.25], [0.19, 8.84, 22.75], [0.18, 6.32, 23.0], [-2.16, 4.34, 23.51], [-1.18, 2.51, 24.01], [-3.85, 5.05, 24.33], [2.15, 6.91, 24.92], [-0.19, 3.8, 25.35], [-0.23, 1.26, 25.55], [-2.84, 4.3, 26.33], [1.21, 7.6, 26.74], [-1.15, 5.04, 27.05], [2.69, 6.59, 27.6], [-0.26, 8.66, 27.97], [2.85, 3.27, 48.59], [-0.03, 4.19, 48.25], [1.79, 5.89, 47.5], [-0.79, 6.53, 46.99], [1.62, 3.95, 47.21], [1.46, 2.01, 46.76], [-1.29, 2.48, 46.36], [0.95, 8.35, 46.15], [3.28, 3.93, 46.07], [0.55, 4.45, 45.6], [-2.29, 5.03, 45.39], [0.0, 0.61, 44.91], [-2.49, 3.1, 44.98], [2.29, 6.26, 44.53], [-0.49, 6.8, 44.26], [1.81, 2.36, 43.91], [-0.94, 3.01, 43.75], [-3.66, 3.7, 43.5], [3.58, 4.2, 43.14], [0.86, 4.78, 42.81], [-1.64, 7.33, 42.75], [-1.81, 5.4, 42.38], [0.36, 0.89, 42.11], [2.63, 6.58, 41.75], [-0.04, 7.25, 41.61], [2.23, 2.82, 41.26], [-0.64, 3.36, 40.99], [-3.32, 3.96, 40.61], [-0.8, 1.43, 40.6], [4.07, 4.56, 40.23], [1.2, 5.11, 39.95], [-1.57, 5.73, 39.6], [0.8, 1.34, 39.46], [3.07, 7.03, 39.1], [0.2, 7.58, 38.83], [2.55, 3.12, 38.45], [0.04, 5.65, 38.45], [-0.13, 3.72, 38.07], [-3.0, 4.26, 37.8], [4.31, 4.89, 37.45], [1.64, 5.56, 37.3], [-1.13, 6.19, 36.95], [1.04, 1.67, 36.68], [-1.64, 2.28, 36.3], [-4.16, 4.8, 36.3], [0.71, 7.93, 35.92], [2.88, 3.42, 35.64], [0.11, 4.05, 35.29], [-2.56, 4.72, 35.15], [4.75, 5.35, 34.8], [1.89, 5.9, 34.54], [-0.81, 6.53, 34.14], [1.72, 3.97, 34.17], [1.53, 2.07, 33.66], [-1.33, 2.57, 33.51], [0.94, 8.3, 33.1], [3.27, 3.89, 32.95], [0.47, 4.55, 32.75], [-2.2, 5.05, 32.33], [0.1, 0.53, 31.77], [-2.46, 3.11, 32.0], [2.38, 6.24, 31.68], [-0.41, 6.95, 30.9], [1.94, 2.21, 30.29], [-0.84, 2.86, 30.88], [-3.56, 3.68, 30.49], [3.45, 4.27, 30.03], [0.88, 4.67, 30.18], [-1.36, 7.45, 29.24], [-1.6, 5.24, 29.2], [0.29, 6.35, 28.3], [0.34, 1.11, 28.02]], "largest_force_eV_per_A": 0.043}, "notes_on_the_results": {"warnings": ["HfZrO₄'s bare levels, and so the dipole, are those of its partly filled plane, and may be far from a real surface's. So may the line-up, where the crystals hardly bond.", "BaSnF₆'s bare levels, and so the dipole, are those of its partly filled plane, and may be far from a real surface's. So may the line-up, where the crystals hardly bond.", "The joined cell has rearranged, moving an atom of F in BaSnF₆ by 2.6 Å, and another search could end elsewhere.", "The crystals have begun to react or mix, and the values include that. These atoms have lost at least half of their shortest bonds to their own crystal, and are bonded to the other: 1 F of BaSnF₆ (from Sn to Hf)."]}, "run_times": ["structure search with the learned potential PET-MAD and D3 (168 atoms): 566 s on 16 vCPUs (AMD EPYC).", "r²SCAN+rVV10 potentials and edges of a bulk crystal in our DFT code, 2 runs (8 to 12 atoms): 6 to 9 s each on 16 vCPUs (AMD EPYC).", "HSE06 band edges of a bulk crystal in our DFT code, 2 runs (8 to 12 atoms): 8 to 15 s each on 16 vCPUs (AMD EPYC, Intel Xeon).", "r²SCAN+rVV10 relaxation of a slab in our DFT code, 5 runs (72 to 168 atoms): 45 to 392 s each on 16 vCPUs (AMD EPYC).", "r²SCAN+rVV10 single point of a slab in our DFT code, 5 runs (72 to 168 atoms): 58 to 912 s each on 16 vCPUs (AMD EPYC, Intel Xeon)."]}